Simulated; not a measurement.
{"material": "Fdd2 Ag₂O₃(010) on F-43m InP(110)", "family": "junctions of semiconductors and insulators", "design": {"substrate": "InP", "film": "Ag2O3", "fit": 1}, "method": "One abrupt interface between two stoichiometric slabs in vacuum, at 0 K, with the film strained to the substrate. Indices are on the axes of each space group's standard setting. Each crystal was relaxed beforehand in r²SCAN+rVV10 in VASP. The learned potential PET-MAD ranked its faces and endings, and with D3 chose the arrangement, and but for magnetic metals and some other magnets set the film's thinning and inner displacements and each slab's far face, which DFT holds as they are. r²SCAN+rVV10 in our DFT code (PAW, 480 eV, dipole correction) relaxed up to 6 Å on each side of the interface, and the same atoms of each slab alone, for up to three pairs of endings. The values are those of the pair with the highest work of separation less the cost of its two cuts, which is the potential's less what the bare slabs gain in DFT. Band edges are those of the unstrained bulk crystals in HSE06, plus any spin–orbit shift from r²SCAN in VASP, lined up by the atoms' potentials in each slab's middle, and followed to the interface along any field there.", "check_against_measurements": {"summary": "The valence offsets were compared with published measurements on 103 pairs, whatever face was measured, and the conduction offsets on 40, many of them derived from measured gaps. They were 0.91 and 0.93 eV off (root mean square). Half of the valence offsets were within 0.38 eV, but 19 missed by over 1 eV, and the worst by 3.9 eV. Sorted afterwards, those with a face that is said to be made neutral by a partly filled plane, or with a warning of a field, did no better than predicting no change, and those with a gap of over 6 eV were about 1.2 eV off. The work and the dipole are unchecked. About a fifth of the library was added after this comparison: most of its magnets, ordered alloys and semimetals, every crystal of over 24 atoms, and those with Pr, Nd or a noble gas.", "properties": {"valence offset": {"bar": "missed, with a mean error in a change of 0.92 eV, against a bar of 0.35 and 1.76 for predicting no change", "least_change_taken_as_resolved": "0.95 eV"}, "conduction offset": {"bar": "missed, with a mean error in a change of 0.70 eV, against a bar of 0.35 and 1.42 for predicting no change", "least_change_taken_as_resolved": "0.95 eV"}}}, "known_limit": "Our DFT code often warns that a k-mesh, which is shifted off Γ, lacks the crystal's symmetry. For 107 bulk crystals with that warning, the HSE06 gaps were within 0.1 eV of VASP's. Its effect on the slabs is untested.", "warnings": ["Nothing tests how far the two crystals would react in time, or whether this interface could be grown. Other faces, endings or oxygen contents can give very different values."], "caution": "Some of these results are doubtful; see the notes after them.", "substrate": {"formula": "InP", "space_group": "F-43m", "lattice_lengths_A": [5.886, 5.886, 5.886], "face": "(110)", "cells_in_the_ending": 1, "outer_planes_before_relaxing": "InP, InP at 2.1 Å", "on_the_relaxed_bare_face": "each element's outermost atom lies at a depth of 0.0 Å for P and 0.7 Å for In", "hse06_gap_eV": 1.38, "r2scan_rvv10_gap_without_spin_orbit_coupling_eV": 1.06, "spin_orbit_coupling_included": true, "bare_ionisation_energy_eV": 5.61, "bare_electron_affinity_eV": 4.23}, "film": {"formula": "Ag2O3", "space_group": "Fdd2", "lattice_lengths_A": [10.478, 12.9, 3.621], "face": "(010)", "cells_in_the_ending": 1, "outer_planes_before_relaxing": "O, Ag at 0.5 Å, O at 1.1 Å, Ag at 1.7 Å", "on_the_relaxed_bare_face": "each element's outermost atom lies at a depth of 0.0 Å for O and 0.5 Å for Ag", "note": "The lattice lengths are the unstrained crystal's, and the bare levels the strained film's.", "hse06_gap_eV": 1.7, "r2scan_rvv10_gap_without_spin_orbit_coupling_eV": 0.71, "spin_orbit_coupling_included": true, "bare_ionisation_energy_eV": 7.56, "bare_electron_affinity_eV": 5.86}, "fit": "4 cells of Ag₂O₃(010) on 3 of InP(110), with [001] along [1-1-2], in 73.5 Å² and 206 atoms; the film is strained by −0.4% and −2.7% in the plane and +1.2% along its normal", "values": {"valence_offset_eV": -1.16, "conduction_offset_eV": -0.84, "work_of_separation_J_per_m2": 4.3, "shortest_distance_across_A": 1.51, "interface_dipole_eV": 0.78, "alignment": "staggered (type II), with the lower conduction edge in Ag₂O₃ and the higher valence edge in InP"}, "standard_errors": {}, "definitions": {"valence_offset_eV": "The film's valence edge less the substrate's.", "conduction_offset_eV": "The film's conduction edge less the substrate's.", "work_of_separation_J_per_m2": "The energy to part the interface into two relaxed slabs, with the film still strained.", "shortest_distance_across_A": "The shortest distance between an atom of the substrate and one of the film.", "interface_dipole_eV": "How far joining raises the film's levels against the substrate's, from where a common vacuum level puts them."}, "search": ["the learned potential PET-MAD, with D3's dispersion, relaxed 32 placings, and has a work of separation of 4.55 J/m² for this one", "InP ends, before relaxing and in one cell of its face, in InP, InP at 2.1 Å", "Ag₂O₃ ends, before relaxing and in one cell of its face, in O, Ag at 0.5 Å, O at 1.1 Å, Ag at 1.7 Å"], "other_endings": [], "bonding": "shortest distance across 1.51 Å (O–P, the film's atom first); contacts within 1.17 times their covalent radii and 0.7 Å of both atoms' shortest: O–P 5.4 per nm² at 1.51–1.55 Å, O–In 8.2 per nm² at 2.03–2.27 Å", "structure": {"cell_A": [[4.162, 5.886, 0.0], [-8.324, 5.886, 0.0], [0.0, 0.0, 57.6]], "symbols": "In P In P In P In P In P In P In P In P In P In P In P In P In P In P In P In P In P In P In P In P In P In P In P In P In P In P In P In P In P In P In P In P In P O Ag O Ag O O Ag O Ag O O Ag O Ag O O Ag O Ag O O Ag O Ag O O Ag O Ag O O Ag O Ag O O Ag O Ag O O Ag O Ag O O Ag O Ag O O Ag O Ag O O Ag O Ag O O Ag O Ag O O Ag O Ag O O Ag O Ag O O Ag O Ag O O Ag O Ag O O Ag O Ag O O Ag O Ag O O Ag O Ag O O Ag O Ag O O Ag O Ag O O Ag O Ag O O Ag O Ag O O Ag O Ag O O Ag O Ag O O Ag O Ag O O Ag O Ag O", "substrate_atoms": 66, "positions_from_the_learned_potential_A": [[-4.16, 5.47, 7.28], [-2.08, 10.12, 6.62], [-2.08, 8.82, 8.84], [-4.16, 7.35, 8.94], [-4.16, 5.87, 11.03], [-2.08, 10.27, 10.97], [-2.08, 8.83, 13.08], [-4.16, 7.36, 13.08], [-4.16, 5.89, 15.16], [-2.08, 10.3, 15.16], [-2.08, 8.83, 17.24], [-4.16, 7.36, 17.24], [-4.16, 5.89, 19.32], [-2.08, 10.3, 19.32], [-2.08, 8.83, 21.4], [-4.16, 7.36, 21.4], [-4.14, 5.95, 23.48], [-6.26, 4.57, 23.38], [-2.05, 9.02, 25.43], [-3.96, 7.35, 25.54], [-4.38, 5.95, 27.77], [-2.58, 9.87, 27.86], [-4.16, 11.35, 7.28], [2.08, 4.23, 6.62], [-6.24, 8.82, 8.84], [0.0, 1.47, 8.94], [-4.16, 11.75, 11.03], [2.08, 4.38, 10.97], [2.08, 2.94, 13.08], [0.0, 1.47, 13.08], [0.0, 0.0, 15.16], [2.08, 4.41, 15.16], [2.08, 2.94, 17.24], [0.0, 1.47, 17.24], [0.0, 0.0, 19.32], [2.08, 4.41, 19.32], [2.08, 2.94, 21.4], [0.0, 1.47, 21.4], [4.06, 5.9, 23.55], [2.13, 4.23, 23.63], [-6.14, 8.53, 25.92], [-0.05, 1.46, 25.67], [-7.92, 6.33, 28.01], [1.29, 4.88, 28.25], [-0.0, 5.47, 7.28], [-2.08, 4.23, 6.62], [-2.08, 2.93, 8.84], [0.0, 7.35, 8.94], [0.0, 5.87, 11.03], [-2.08, 4.38, 10.97], [-2.08, 2.94, 13.08], [-0.0, 7.36, 13.08], [0.0, 5.89, 15.16], [-2.08, 4.41, 15.16], [-2.08, 2.94, 17.24], [-0.0, 7.36, 17.24], [0.0, 5.89, 19.32], [-2.08, 4.41, 19.32], [-2.08, 2.94, 21.4], [-0.0, 7.36, 21.4], [0.09, 5.79, 23.45], [-2.1, 4.47, 23.38], [-2.08, 2.9, 25.37], [-0.06, 7.44, 25.37], [-0.82, 6.33, 27.49], [-2.41, 4.34, 27.44], [-3.0, 3.8, 50.98], [-3.2, 5.71, 50.53], [-0.3, 3.23, 50.23], [-2.13, 3.01, 49.39], [-1.92, 5.56, 48.78], [-1.37, 1.96, 47.77], [-2.55, 6.73, 47.28], [-2.79, 4.07, 46.64], [-0.34, 5.18, 46.06], [-3.17, 7.65, 45.58], [-1.61, 5.44, 44.47], [-1.89, 7.4, 44.01], [-1.2, 1.87, 43.4], [-0.97, 4.53, 42.78], [-2.92, 4.16, 42.32], [-0.32, 3.42, 41.21], [-3.57, 5.27, 40.74], [-1.72, 5.55, 40.14], [-1.37, 3.72, 39.51], [-4.21, 6.18, 39.05], [-2.65, 3.97, 37.94], [-2.93, 5.93, 37.49], [-0.16, 3.34, 36.87], [-2.01, 3.06, 36.26], [-1.88, 5.63, 35.79], [-1.36, 1.95, 34.68], [-2.52, 6.75, 34.22], [-2.78, 4.08, 33.4], [-0.32, 5.2, 32.97], [-3.08, 7.59, 32.46], [-1.27, 5.38, 31.15], [-1.64, 7.67, 30.88], [-0.69, 1.06, 29.67], [-0.94, 3.26, 30.47], [-2.17, 3.36, 28.58], [-6.12, 8.21, 50.98], [2.0, 4.24, 50.53], [-3.43, 7.64, 50.23], [-5.25, 7.42, 49.39], [-5.04, 9.98, 48.78], [-4.49, 6.38, 47.77], [2.65, 5.25, 47.28], [-5.91, 8.48, 46.64], [-3.46, 9.6, 46.06], [2.03, 6.18, 45.58], [-4.73, 9.86, 44.47], [3.31, 5.93, 44.01], [-4.32, 6.28, 43.4], [-4.09, 8.94, 42.78], [-6.04, 8.57, 42.32], [-3.44, 7.84, 41.21], [1.63, 3.8, 40.74], [-4.84, 9.96, 40.14], [-4.49, 8.14, 39.51], [0.99, 4.71, 39.05], [-5.77, 8.39, 37.94], [2.27, 4.46, 37.49], [-3.28, 7.76, 36.87], [-5.13, 7.47, 36.26], [-5.0, 10.05, 35.79], [-4.48, 6.37, 34.68], [2.67, 5.27, 34.22], [-5.86, 8.46, 33.54], [-3.39, 9.51, 32.92], [2.15, 6.12, 32.37], [-4.04, 9.79, 31.02], [-0.09, 0.53, 31.58], [-4.14, 5.77, 29.84], [-4.85, 7.95, 29.92], [-6.02, 7.26, 27.85], [-0.92, 6.74, 50.98], [-1.12, 8.65, 50.53], [1.78, 6.17, 50.23], [-0.05, 5.95, 49.39], [0.16, 8.51, 48.78], [0.71, 4.9, 47.77], [-4.63, 3.78, 47.28], [-0.71, 7.01, 46.64], [-2.42, 2.24, 46.06], [-5.25, 4.71, 45.58], [0.47, 8.39, 44.47], [-3.97, 4.46, 44.01], [0.88, 4.81, 43.4], [1.11, 7.47, 42.78], [-0.84, 7.1, 42.32], [1.76, 6.37, 41.21], [-1.49, 8.21, 40.74], [0.36, 8.49, 40.14], [0.71, 6.67, 39.51], [-2.13, 9.12, 39.05], [-0.57, 6.91, 37.94], [-0.85, 8.87, 37.49], [1.92, 6.28, 36.87], [0.07, 6.0, 36.26], [0.2, 8.57, 35.79], [0.72, 4.89, 34.68], [-4.63, 3.76, 34.19], [-0.69, 7.04, 33.52], [-2.42, 2.15, 32.94], [-5.18, 4.67, 32.4], [-3.25, 2.43, 31.18], [-3.3, 4.94, 31.57], [1.19, 3.93, 29.41], [1.33, 6.97, 29.57], [-0.62, 7.56, 29.05], [-4.04, 11.15, 50.98], [-0.08, 1.29, 50.53], [-5.51, 4.7, 50.23], [-3.17, 10.37, 49.39], [-7.12, 7.04, 48.78], [-2.41, 9.32, 47.77], [0.57, 2.31, 47.28], [-3.83, 11.43, 46.64], [-5.54, 6.66, 46.06], [-0.05, 3.23, 45.58], [-6.81, 6.91, 44.47], [1.23, 2.99, 44.01], [-2.24, 9.23, 43.4], [-6.17, 6.0, 42.78], [-3.96, 11.52, 42.32], [-5.52, 4.89, 41.21], [-0.45, 0.85, 40.74], [-6.92, 7.02, 40.14], [-6.57, 5.19, 39.51], [-1.09, 1.76, 39.05], [-3.69, 11.33, 37.94], [0.19, 1.52, 37.49], [-5.36, 4.81, 36.87], [-3.05, 10.42, 36.26], [-7.08, 7.1, 35.79], [-2.4, 9.31, 34.68], [0.59, 2.36, 34.21], [-3.79, 11.45, 33.38], [-5.52, 6.6, 32.95], [0.11, 3.28, 32.44], [-6.5, 6.78, 31.18], [2.13, 3.78, 31.59], [-3.21, 8.6, 28.44], [-6.07, 4.49, 30.23], [2.26, 4.49, 27.13]], "relaxed_positions_A": [[-4.16, 5.47, 7.28], [-2.08, 10.12, 6.62], [-2.08, 8.82, 8.84], [-4.16, 7.35, 8.94], [-4.16, 5.87, 11.03], [-2.08, 10.27, 10.97], [-2.08, 8.83, 13.08], [-4.16, 7.36, 13.08], [-4.16, 5.89, 15.16], [-2.08, 10.3, 15.16], [-2.08, 8.83, 17.24], [-4.16, 7.36, 17.24], [-4.16, 5.89, 19.32], [-2.08, 10.3, 19.32], [-2.08, 8.83, 21.4], [-4.16, 7.36, 21.4], [-4.14, 5.89, 23.43], [-6.27, 4.54, 23.43], [-2.01, 9.0, 25.49], [-3.98, 7.39, 25.43], [-4.28, 6.32, 27.75], [-2.7, 9.72, 27.98], [-4.16, 11.35, 7.28], [2.08, 4.23, 6.62], [-6.24, 8.82, 8.84], [0.0, 1.47, 8.94], [-4.16, 11.75, 11.03], [2.08, 4.38, 10.97], [2.08, 2.94, 13.08], [0.0, 1.47, 13.08], [0.0, 0.0, 15.16], [2.08, 4.41, 15.16], [2.08, 2.94, 17.24], [0.0, 1.47, 17.24], [0.0, 0.0, 19.32], [2.08, 4.41, 19.32], [2.08, 2.94, 21.4], [0.0, 1.47, 21.4], [4.04, 5.89, 23.52], [2.08, 4.27, 23.63], [-6.18, 8.54, 25.89], [-0.11, 1.45, 25.66], [-7.97, 6.25, 27.96], [1.28, 4.82, 28.26], [-0.0, 5.47, 7.28], [-2.08, 4.23, 6.62], [-2.08, 2.93, 8.84], [0.0, 7.35, 8.94], [0.0, 5.87, 11.03], [-2.08, 4.38, 10.97], [-2.08, 2.94, 13.08], [0.0, 7.36, 13.08], [0.0, 5.89, 15.16], [-2.08, 4.41, 15.16], [-2.08, 2.94, 17.24], [0.0, 7.36, 17.24], [0.0, 5.89, 19.32], [-2.08, 4.41, 19.32], [-2.08, 2.94, 21.4], [0.0, 7.36, 21.4], [0.06, 5.8, 23.42], [-2.08, 4.43, 23.42], [-2.13, 2.94, 25.44], [-0.05, 7.41, 25.38], [-0.8, 6.24, 27.46], [-2.52, 4.37, 27.5], [-3.0, 3.81, 51.0], [-3.2, 5.72, 50.55], [-0.3, 3.24, 50.25], [-2.13, 3.02, 49.41], [-1.92, 5.58, 48.8], [-1.37, 1.97, 47.79], [-2.55, 6.74, 47.3], [-2.79, 4.08, 46.66], [-0.34, 5.2, 46.08], [-3.17, 7.66, 45.6], [-1.61, 5.46, 44.49], [-1.89, 7.41, 44.04], [-1.2, 1.88, 43.42], [-0.97, 4.54, 42.8], [-2.92, 4.17, 42.34], [-0.32, 3.44, 41.23], [-3.57, 5.28, 40.77], [-1.72, 5.56, 40.16], [-1.37, 3.74, 39.54], [-4.21, 6.19, 39.08], [-2.65, 3.98, 37.97], [-2.93, 5.94, 37.51], [-0.16, 3.35, 36.89], [-2.01, 3.07, 36.28], [-1.88, 5.64, 35.81], [-1.36, 1.96, 34.7], [-2.53, 6.75, 34.23], [-2.79, 4.05, 33.42], [-0.32, 5.19, 32.99], [-3.06, 7.63, 32.49], [-1.25, 5.35, 31.2], [-1.38, 7.68, 31.04], [-0.7, 0.98, 29.64], [-0.89, 3.27, 30.4], [-2.31, 3.44, 28.71], [-6.12, 8.22, 51.0], [2.0, 4.25, 50.55], [-3.43, 7.66, 50.25], [-5.25, 7.44, 49.41], [-5.04, 9.99, 48.8], [-4.49, 6.39, 47.79], [2.65, 5.27, 47.3], [-5.91, 8.5, 46.66], [-3.46, 9.61, 46.08], [2.03, 6.19, 45.6], [-4.73, 9.87, 44.49], [3.31, 5.94, 44.04], [-4.32, 6.3, 43.42], [-4.09, 8.96, 42.8], [-6.04, 8.59, 42.34], [-3.44, 7.85, 41.23], [1.63, 3.81, 40.77], [-4.84, 9.98, 40.16], [-4.49, 8.15, 39.54], [0.99, 4.72, 39.08], [-5.77, 8.4, 37.97], [2.27, 4.47, 37.51], [-3.28, 7.77, 36.89], [-5.13, 7.49, 36.28], [-5.0, 10.06, 35.81], [-4.48, 6.38, 34.7], [2.67, 5.26, 34.23], [-5.88, 8.5, 33.52], [-3.34, 9.55, 32.94], [2.15, 6.11, 32.42], [-3.91, 9.77, 31.02], [-0.09, 0.54, 31.59], [-4.31, 5.62, 29.77], [-4.52, 7.72, 30.38], [-6.13, 7.23, 27.75], [-0.92, 6.75, 51.0], [-1.12, 8.66, 50.55], [1.78, 6.18, 50.25], [-0.05, 5.96, 49.41], [0.16, 8.52, 48.8], [0.71, 4.92, 47.79], [-4.63, 3.8, 47.3], [-0.71, 7.02, 46.66], [-2.42, 2.25, 46.08], [-5.25, 4.72, 45.6], [0.47, 8.4, 44.49], [-3.97, 4.47, 44.04], [0.88, 4.83, 43.42], [1.11, 7.49, 42.8], [-0.84, 7.12, 42.34], [1.76, 6.38, 41.23], [-1.49, 8.22, 40.77], [0.36, 8.51, 40.16], [0.71, 6.68, 39.54], [-2.13, 9.13, 39.08], [-0.57, 6.93, 37.97], [-0.85, 8.89, 37.51], [1.92, 6.3, 36.89], [0.07, 6.01, 36.28], [0.2, 8.59, 35.81], [0.72, 4.91, 34.7], [-4.63, 3.77, 34.21], [-0.69, 7.04, 33.55], [-2.41, 2.14, 32.96], [-5.16, 4.71, 32.4], [-3.2, 2.41, 31.19], [-3.25, 4.94, 31.53], [1.26, 3.9, 29.45], [1.36, 6.95, 29.52], [-0.61, 7.48, 29.05], [-4.04, 11.17, 51.0], [-0.08, 1.31, 50.55], [-5.51, 4.71, 50.25], [-3.17, 10.38, 49.41], [-7.12, 7.05, 48.8], [-2.41, 9.33, 47.79], [0.57, 2.32, 47.3], [-3.83, 11.44, 46.66], [-5.54, 6.67, 46.08], [-0.05, 3.25, 45.6], [-6.81, 6.93, 44.49], [1.23, 3.0, 44.04], [-2.24, 9.24, 43.42], [-6.17, 6.01, 42.8], [-3.96, 11.53, 42.34], [-5.52, 4.91, 41.23], [-0.45, 0.87, 40.77], [-6.92, 7.03, 40.16], [-6.57, 5.21, 39.54], [-1.09, 1.77, 39.08], [-3.69, 11.34, 37.97], [0.19, 1.53, 37.51], [-5.36, 4.83, 36.89], [-3.05, 10.43, 36.28], [-7.08, 7.12, 35.81], [-2.4, 9.32, 34.7], [0.58, 2.36, 34.22], [-3.79, 11.45, 33.44], [-5.53, 6.63, 32.99], [0.09, 3.29, 32.45], [-6.48, 6.85, 31.22], [2.16, 3.75, 31.53], [-3.46, 8.42, 28.36], [-6.13, 4.56, 30.19], [2.31, 4.5, 27.18]], "largest_force_eV_per_A": 0.043}, "notes_on_the_results": {"warnings": ["The slab of Ag₂O₃ carries a field, by which its levels are put 0.28 eV lower at the interface than in its middle. The values are less sure for that.", "Alone, the slab of Ag₂O₃ has states deep in its gap, as a face that isn't fully reconstructed does. Its bare levels, the dipole and the work may therefore be far from a real surface's, and so may the line-up where the crystals hardly bond.", "The joined cell has rearranged, moving an atom of O in Ag₂O₃ by 3.2 Å, and another search could end elsewhere.", "The crystals have begun to react or mix, and the values include that. These atoms have lost at least half of their shortest bonds to their own crystal, and are bonded to the other: 1 P of InP (from In to O), 1 O of Ag₂O₃ (from Ag to In) and 2 O of Ag₂O₃ (from Ag to P)."]}, "run_times": ["structure search with the learned potential PET-MAD and D3 (206 atoms): 711 s on 16 vCPUs (AMD EPYC).", "r²SCAN+rVV10 potentials and edges of a bulk crystal in our DFT code, 2 runs (2 to 10 atoms): 10 to 13 s each on 16 vCPUs (Intel Xeon).", "HSE06 band edges of a bulk crystal in our DFT code, 2 runs (2 to 10 atoms): 19 to 29 s each on 16 vCPUs (Intel Xeon).", "r²SCAN+rVV10 relaxation of a slab in our DFT code, 3 runs (66 to 206 atoms): 35 to 435 s each on 16 vCPUs (AMD EPYC, Intel Xeon).", "r²SCAN+rVV10 single point of a slab in our DFT code, 3 runs (66 to 206 atoms): 38 to 304 s each on 16 vCPUs (AMD EPYC, Intel Xeon)."]}